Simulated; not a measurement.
{"formula": "Ba2Ta2TeO10", "space_group": "Pbca", "property": "phonon spectrum", "method": {"name": "harmonic phonons by finite displacements in r²SCAN", "program": "The DFT code for the forces and phonopy 4.13 for the interpolation, with our own scripts for the force constants and sums", "known_error": "In our tests of r²SCAN on insulators without moments, the highest optical frequency at Γ, without any longitudinal shift, was typically 1.3% from the measured one (91 crystals) and the entropy at 298 K 1.2% (62), with nine in ten within about 6 and 4%, but one soft polar mode was 30% too low."}, "notes": ["The force constants are from frozen waves at 8 distinct wavevectors, on a superlattice that is at least 14 Å across.", "The LO–TO splitting is from Born charges and ε∞ found by perturbation theory with r²SCAN.", "The optical frequencies at Γ are without the shift of the longitudinal modes.", "The sums over the modes are given whether or not the crystal survives to each temperature, and leave out anharmonicity and thermal expansion.", "An instability between the calculated wavevectors could be missed, as could a weak one to a uniform strain.", "The Debye temperature is that of a Debye spectrum with the same mean frequency, and can lie far from the usual one, which rests on the sound waves.", "The dispersion's lines are in the reciprocal axes of the conventional cell, and run from Γ up to the wave that doubles the primitive cell. A point with * is interpolated, which is least sure for the lowest branches, and can make a real mode imaginary. At ζ = 0 the longitudinal modes have their shift for that direction. Only the lowest and the highest modes are listed, and … stands for the rest.", "Wavevectors q are in the reciprocal axes of the conventional cell.", "The values leave out spin–orbit coupling.", "The remaining notes are on the crystal's structure and ground state.", "In a wide-gap oxide of Ti, V, Nb, Ta, Mo or W, the gap in r²SCAN is typically 0 to 15% below the measured edge of absorption, by our tests."], "structure": {"cell": {"a": 7.225, "b": 12.56, "c": 9.973}, "sites": [["Ba", "8c", 0.0132, 0.1424, 0.3899], ["Ta", "8c", 0.2031, 0.1042, 0.7546], ["Te", "4a", 0, 0, 0], ["O", "8c", 0.0552, 0.5829, 0.8305], ["O", "8c", 0.081, 0.1376, 0.9318], ["O", "8c", 0.122, 0.5541, 0.3461], ["O", "8c", 0.2199, 0.2421, 0.7045], ["O", "8c", 0.2327, 0.5151, 0.595]], "relaxed_in": "r²SCAN", "starting_structure": "a guess, made by putting other elements into another crystal's structure, and relaxing or resizing it with learned potentials"}, "values": {"has_imaginary_modes": false, "highest_frequency_cm-1": 877, "optical_frequencies_at_gamma_cm-1": [40, 51, 59, 62, 63, 66, 69, 70, 72, 73, 73, 74, 75, 78, 80, 83, 84, 87, 88, 88, 90, 90, 94, 94, 98, 99, 100, 100, 101, 103, 104, 107, 112, 121, 121, 121, 122, 129, 131, 131, 135, 136, 141, 141, 141, 143, 151, 166, 171, 172, 174, 174, 181, 183, 184, 184, 185, 187, 187, 205, 212, 226, 227, 230, 231, 232, 236, 237, 237, 239, 246, 257, 264, 264, 265, 271, 276, 278, 279, 280, 283, 284, 293, 295, 298, 300, 302, 302, 307, 317, 321, 326, 328, 329, 331, 347, 347, 347, 353, 355, 365, 369, 369, 383, 385, 388, 388, 402, 404, 405, 405, 407, 407, 413, 418, 419, 431, 433, 439, 445, 445, 467, 468, 479, 486, 488, 488, 489, 496, 509, 511, 550, 551, 554, 559, 562, 564, 571, 573, 576, 588, 596, 601, 609, 610, 610, 617, 623, 630, 630, 631, 635, 643, 644, 651, 687, 688, 689, 691, 723, 728, 729, 734, 753, 754, 756, 757, 760, 766, 829, 836, 855, 864, 868, 868, 869, 873], "highest_longitudinal_frequency_at_gamma_cm-1": 877, "frequencies_at_zone_boundary_cm-1": {"q = (0, 1/2, 0)": [28, 28, 31, 31, 51, 51, 63, 63, 64, 64, 67, 67, 77, 77, 78, 78, 80, 80, 83, 83, 85, 85, 87, 87, 91, 91, 94, 94, 99, 99, 100, 100, 100, 100, 117, 117, 121, 121, 126, 126, 132, 132, 137, 137, 140, 140, 143, 143, 153, 153, 169, 169, 171, 171, 179, 179, 183, 183, 185, 185, 187, 187, 208, 208, 225, 225, 232, 232, 235, 235, 240, 240, 243, 243, 258, 258, 265, 265, 278, 278, 278, 278, 281, 281, 287, 287, 298, 298, 300, 300, 306, 306, 319, 319, 328, 328, 328, 328, 347, 347, 349, 349, 360, 360, 372, 372, 384, 384, 388, 388, 403, 403, 407, 407, 409, 409, 419, 419, 424, 424, 437, 437, 445, 445, 467, 467, 487, 487, 488, 488, 497, 497, 510, 510, 554, 554, 556, 556, 563, 563, 572, 572, 582, 582, 599, 599, 610, 610, 616, 616, 630, 630, 633, 633, 642, 642, 643, 643, 688, 688, 696, 696, 728, 728, 737, 737, 755, 755, 759, 759, 762, 762, 843, 843, 866, 866, 869, 869, 875, 875], "q = (0, 0, 1/2)": [38, 38, 46, 46, 60, 60, 64, 64, 68, 68, 69, 69, 70, 70, 76, 76, 81, 81, 83, 83, 84, 84, 88, 88, 95, 95, 98, 98, 101, 101, 104, 104, 108, 108, 113, 113, 114, 114, 118, 118, 122, 122, 128, 128, 135, 135, 138, 138, 156, 156, 157, 157, 175, 175, 175, 175, 187, 187, 188, 188, 196, 196, 204, 204, 229, 229, 230, 230, 237, 237, 240, 240, 248, 248, 250, 250, 267, 267, 272, 272, 282, 282, 284, 284, 290, 290, 295, 295, 298, 298, 302, 302, 326, 326, 328, 328, 344, 344, 345, 345, 362, 362, 367, 367, 370, 370, 374, 374, 392, 392, 403, 403, 410, 410, 412, 412, 427, 427, 428, 428, 438, 438, 447, 447, 469, 469, 473, 473, 490, 490, 495, 495, 531, 531, 532, 532, 562, 562, 570, 570, 573, 573, 580, 580, 604, 604, 607, 607, 617, 617, 619, 619, 634, 634, 642, 642, 679, 679, 683, 683, 689, 689, 729, 729, 744, 744, 747, 747, 761, 761, 763, 763, 832, 832, 862, 862, 867, 867, 869, 869], "q = (0, 1/2, 1/2)": [46, 46, 46, 46, 54, 54, 54, 54, 72, 72, 72, 72, 78, 78, 78, 78, 81, 81, 81, 81, 88, 88, 88, 88, 94, 94, 94, 94, 97, 97, 97, 97, 110, 110, 110, 110, 114, 114, 114, 114, 131, 131, 131, 131, 136, 136, 136, 136, 156, 156, 156, 156, 175, 175, 175, 175, 188, 188, 188, 188, 200, 200, 200, 200, 228, 228, 228, 228, 240, 240, 240, 240, 250, 250, 250, 250, 270, 270, 270, 270, 282, 282, 282, 282, 293, 293, 293, 293, 299, 299, 299, 299, 327, 327, 327, 327, 345, 345, 345, 345, 363, 363, 363, 363, 373, 373, 373, 373, 396, 396, 396, 396, 412, 412, 412, 412, 427, 427, 427, 427, 441, 441, 441, 441, 470, 470, 470, 470, 493, 493, 493, 493, 531, 531, 531, 531, 565, 565, 565, 565, 575, 575, 575, 575, 606, 606, 606, 606, 618, 618, 618, 618, 638, 638, 638, 638, 683, 683, 683, 683, 699, 699, 699, 699, 750, 750, 750, 750, 760, 760, 760, 760, 853, 853, 853, 853, 868, 868, 868, 868], "q = (1/2, 0, 0)": [55, 55, 56, 56, 61, 61, 65, 65, 69, 69, 70, 70, 71, 71, 73, 73, 77, 77, 83, 83, 92, 92, 93, 93, 97, 97, 99, 99, 101, 101, 106, 106, 111, 111, 114, 114, 121, 121, 122, 122, 132, 132, 136, 136, 137, 137, 142, 142, 151, 151, 151, 151, 181, 181, 183, 183, 186, 186, 193, 193, 198, 198, 198, 198, 220, 220, 225, 225, 239, 239, 247, 247, 249, 249, 254, 254, 264, 264, 268, 268, 284, 284, 287, 287, 289, 289, 302, 302, 312, 312, 313, 313, 321, 321, 329, 329, 339, 339, 346, 346, 348, 348, 354, 354, 371, 371, 371, 371, 386, 386, 386, 386, 408, 408, 408, 408, 412, 412, 417, 417, 438, 438, 444, 444, 478, 478, 479, 479, 500, 500, 511, 511, 550, 550, 551, 551, 561, 561, 562, 562, 593, 593, 600, 600, 605, 605, 606, 606, 618, 618, 628, 628, 633, 633, 636, 636, 683, 683, 691, 691, 707, 707, 718, 718, 744, 744, 760, 760, 761, 761, 768, 768, 847, 847, 852, 852, 860, 860, 864, 864], "q = (1/2, 1/2, 0)": [56, 56, 56, 56, 62, 62, 62, 62, 67, 67, 67, 67, 72, 72, 72, 72, 85, 85, 85, 85, 89, 89, 89, 89, 97, 97, 97, 97, 106, 106, 106, 106, 114, 114, 114, 114, 118, 118, 118, 118, 135, 135, 135, 135, 139, 139, 139, 139, 151, 151, 151, 151, 182, 182, 182, 182, 189, 189, 189, 189, 198, 198, 198, 198, 223, 223, 223, 223, 243, 243, 243, 243, 251, 251, 251, 251, 267, 267, 267, 267, 287, 287, 287, 287, 294, 294, 294, 294, 312, 312, 312, 312, 324, 324, 324, 324, 343, 343, 343, 343, 351, 351, 351, 351, 371, 371, 371, 371, 386, 386, 386, 386, 409, 409, 409, 409, 415, 415, 415, 415, 441, 441, 441, 441, 479, 479, 479, 479, 504, 504, 504, 504, 552, 552, 552, 552, 561, 561, 561, 561, 596, 596, 596, 596, 604, 604, 604, 604, 623, 623, 623, 623, 635, 635, 635, 635, 686, 686, 686, 686, 712, 712, 712, 712, 752, 752, 752, 752, 764, 764, 764, 764, 852, 852, 852, 852, 860, 860, 860, 860], "q = (1/2, 0, 1/2)": [58, 58, 58, 58, 62, 62, 62, 62, 67, 67, 67, 67, 76, 76, 76, 76, 82, 82, 82, 82, 87, 87, 87, 87, 99, 99, 99, 99, 103, 103, 103, 103, 111, 111, 111, 111, 119, 119, 119, 119, 133, 133, 133, 133, 139, 139, 139, 139, 161, 161, 161, 161, 182, 182, 182, 182, 186, 186, 186, 186, 195, 195, 195, 195, 225, 225, 225, 225, 244, 244, 244, 244, 254, 254, 254, 254, 264, 264, 264, 264, 285, 285, 285, 285, 294, 294, 294, 294, 314, 314, 314, 314, 327, 327, 327, 327, 335, 335, 335, 335, 346, 346, 346, 346, 375, 375, 375, 375, 396, 396, 396, 396, 407, 407, 407, 407, 415, 415, 415, 415, 435, 435, 435, 435, 478, 478, 478, 478, 508, 508, 508, 508, 552, 552, 552, 552, 561, 561, 561, 561, 597, 597, 597, 597, 603, 603, 603, 603, 623, 623, 623, 623, 634, 634, 634, 634, 687, 687, 687, 687, 711, 711, 711, 711, 753, 753, 753, 753, 763, 763, 763, 763, 850, 850, 850, 850, 862, 862, 862, 862], "q = (1/2, 1/2, 1/2)": [60, 60, 60, 60, 62, 62, 62, 62, 67, 67, 67, 67, 72, 72, 72, 72, 81, 81, 81, 81, 91, 91, 91, 91, 95, 95, 95, 95, 107, 107, 107, 107, 112, 112, 112, 112, 117, 117, 117, 117, 134, 134, 134, 134, 138, 138, 138, 138, 160, 160, 160, 160, 182, 182, 182, 182, 186, 186, 186, 186, 195, 195, 195, 195, 225, 225, 225, 225, 245, 245, 245, 245, 254, 254, 254, 254, 263, 263, 263, 263, 287, 287, 287, 287, 292, 292, 292, 292, 313, 313, 313, 313, 327, 327, 327, 327, 335, 335, 335, 335, 347, 347, 347, 347, 374, 374, 374, 374, 396, 396, 396, 396, 410, 410, 410, 410, 413, 413, 413, 413, 435, 435, 435, 435, 479, 479, 479, 479, 507, 507, 507, 507, 554, 554, 554, 554, 560, 560, 560, 560, 597, 597, 597, 597, 603, 603, 603, 603, 623, 623, 623, 623, 634, 634, 634, 634, 687, 687, 687, 687, 710, 710, 710, 710, 754, 754, 754, 754, 761, 761, 761, 761, 853, 853, 853, 853, 859, 859, 859, 859]}, "dispersion_cm-1": {"(ζ, 0, 0)": {"ζ = 0": [0, 0, 0, 40, 51, 59, 62, 63, 66, 69, 70, 72, 73, 73, 74, 75, 78, "…", 865, 868, 868, 869, 873], "ζ = 1/4*": [29, 35, 50, 55, 60, 64, 64, 66, 67, 70, 70, 71, 71, 73, 78, "…", 860, 864, 867, 867, 868], "ζ = 1/2": [55, 55, 56, 56, 61, 61, 65, 65, 69, 69, 70, 70, 71, 71, 73, 73, 77, 77, 83, 83, 92, 92, 93, 93, 97, 97, 99, 99, 101, 101, "…", 768, 768, 847, 847, 852, 852, 860, 860, 864, 864]}, "(0, ζ, 0)": {"ζ = 0": [0, 0, 0, 40, 51, 59, 62, 63, 66, 69, 70, 73, 73, 73, 74, 75, 78, "…", 868, 868, 869, 873, 877], "ζ = 1/4*": [15, 16, 27, 37, 44, 60, 62, 63, 67, 67, 68, 72, 73, 74, 77, "…", 868, 869, 869, 874, 877], "ζ = 1/2": [28, 28, 31, 31, 51, 51, 63, 63, 64, 64, 67, 67, 77, 77, 78, 78, 80, 80, 83, 83, 85, 85, 87, 87, 91, 91, 94, 94, 99, 99, "…", 762, 762, 843, 843, 866, 866, 869, 869, 875, 875]}, "(0, 0, ζ)": {"ζ = 0": [0, 0, 0, 40, 51, 59, 62, 63, 66, 69, 70, 72, 73, 73, 74, 75, 78, "…", 867, 868, 868, 869, 873], "ζ = 1/4*": [19, 26, 37, 52, 56, 56, 57, 62, 65, 65, 69, 72, 73, 73, 75, 75, "…", 857, 867, 868, 869, 869, 869], "ζ = 1/2": [38, 38, 46, 46, 60, 60, 64, 64, 68, 68, 69, 69, 70, 70, 76, 76, 81, 81, 83, 83, 84, 84, 87, 87, 95, 95, 99, 99, 101, 101, "…", 763, 763, 832, 832, 862, 862, 867, 867, 869, 869]}}, "density_of_states": {"bin_width_cm-1": 50, "percent_of_modes": [1, 15, 11, 8, 6, 9, 7, 6, 7, 3, 2, 5, 7, 3, 2, 4, 1, 3]}, "mean_frequency_cm-1": 354, "mean_frequency_by_element_cm-1": {"Ba": 91, "Ta": 182, "Te": 258, "O": 450}, "debye_temperature_of_the_mean_frequency_K": 679, "widest_gap_cm-1": 61, "branch_groups": [{"branches": 172, "range_cm-1": [0, 768], "kinetic_energy_percent": {"O": 65, "Ba": 14, "Ta": 14}}, {"branches": 8, "range_cm-1": [829, 877], "kinetic_energy_percent": {"O": 96}}], "zero_point_energy_meV_per_atom": 65.8, "vibrational_free_energy_meV_per_atom": {"50 K": 65, "100 K": 63, "200 K": 52, "298 K": 33, "600 K": -62, "1000 K": -242}, "vibrational_entropy_J_per_K_mol_atoms": {"50 K": 2.3, "100 K": 6.8, "200 K": 15.1, "298 K": 22.0, "600 K": 36.9, "1000 K": 49.0}, "isochoric_heat_capacity_J_per_K_mol_atoms": {"50 K": 4.3, "100 K": 9.0, "200 K": 15.4, "298 K": 19.0, "600 K": 23.0, "1000 K": 24.2}, "isochoric_specific_heat_at_298_K_J_per_g_K": 0.309, "mean_on_site_force_constant_N_per_m": {"Ba": 80, "Ta": 597, "Te": 747, "O": 233}, "rms_displacement_along_one_axis_at_298_K_Å": {"Ba": 0.094, "Ta": 0.065, "Te": 0.063, "O": 0.09}, "rms_displacement_along_one_axis_at_0_K_Å": {"Ba": 0.039, "Ta": 0.028, "Te": 0.029, "O": 0.057}, "rms_displacement_by_axis_at_298_K_Å": {"Ba": {"a": 0.098, "b": 0.085, "c": 0.1}, "Ta": {"a": 0.059, "b": 0.072, "c": 0.064}, "Te": {"a": 0.056, "b": 0.074, "c": 0.058}, "O": {"a": 0.085, "b": 0.093, "c": 0.091}}}, "ground_state": {"method": "r²SCAN", "program": "dft", "energy_above_hull_meV_per_atom": 0, "magnetic_order": "none"}, "notes_on_the_results": {"notes": ["The zone's boundary is listed only where a wave doubles the cell. The softest mode there has 37% of its kinetic energy on Ta, 30% on Ba, 17% on O and 15% on Te, and moves the atoms mostly along c."]}, "run_times": {"this_property": ["r²SCAN single point, 213 runs: from 15 s (60 atoms, 16 k-points) to 2.5 min (120 atoms, 8 k-points) on 16 vCPUs, summing to 3.1 h.", "r²SCAN DFPT permittivity and Born charges with their ground state (60 atoms, 12 k-points, further k-points of its own for the field's response): 78 s on 16 vCPUs (Intel Xeon).", "phonopy, phonon spectrum and thermal properties from given force constants (60 atoms): 36 s on 4 vCPUs (Intel Xeon).", "phonopy, phonon density of states from given force constants (60 atoms): 4 s on 4 vCPUs (Intel Xeon).", "phonopy, phonon dispersion from given force constants (60 atoms): 4 s on 4 vCPUs (Intel Xeon).", "Together these used 49 vCPU-hours."]}}